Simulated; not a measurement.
{"step": "CHCO* → CHC* + O*", "face": "W(110)", "method": "r²SCAN+rVV10 single points in two plane-wave PAW programs, our DFT code and VASP 6.6.1 (at 600 eV, mostly on its GW or hard potentials, with real-space projectors and from a rough start in RPBE), on a saddle and the minima on its two sides, as rev-vdW-DF2 made them from a learned potential's path. They share the slab of 64 atoms, the k-mesh and the smearing. Both values are without spin, so that they can be compared. rev-vdW-DF2 found no moment at the saddle, though r²SCAN may have a lower, magnetic state. The minima needn't be the lowest states of the reactants and products, and a star marks what is adsorbed. This tests the programs, and says nothing of the functional's own error.", "bonded": {"before": "C to 3 W; C to 2 W; O to 2 W", "top": "C to 3 W (×2); O to 2 W", "after": "C to 3 W (×2); O to 3 W"}, "top_above_the_minimum_before_it_eV": {"our DFT code": 0.025, "VASP": 0.024, "difference": "0.001 eV, of values near zero"}, "top_above_the_minimum_after_it_eV": {"our DFT code": 2.908, "VASP": 2.915, "difference": "0.007 eV, 0.2% of their mean size"}, "run_times": ["r²SCAN+rVV10 single point on a slab in our DFT code, with a search for lower electronic states, 3 runs (68 atoms): 134 to 161 s each on 16 vCPUs (AMD EPYC)."]}